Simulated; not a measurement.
{"material": "P-62m TaN(11-20) on Pm-3m SrTiO₃(100)", "family": "metals on semiconductors and insulators", "design": {"substrate": "SrTiO3", "film": "TaN", "fit": 1}, "method": "One abrupt interface between two stoichiometric slabs in vacuum, at 0 K, with the film strained to the substrate. Indices are on the axes of each space group's standard setting. Each crystal was relaxed beforehand in r²SCAN+rVV10 in VASP. The learned potential PET-MAD ranked its faces and endings, and with D3 chose the arrangement, and but for magnetic metals and some other magnets set the film's thinning and inner displacements and each slab's far face, which DFT holds as they are. r²SCAN+rVV10 in our DFT code (PAW, 480 eV, dipole correction) relaxed up to 6 Å on each side of the interface, and the same atoms of each slab alone, for up to three pairs of endings. The values are those of the pair with the highest work of separation less the cost of its two cuts, which is the potential's less what the bare slabs gain in DFT. That pair's bare film is then compared, by its shape, with a table, made once beforehand, of the substrates that this library's calculations relaxed for the same cut of its face. Here the most like of them lies clearly above the lowest in a cell that tiles this one, of those with no more paired anions. So the film is also started from that lowest slab, strained to fit, and relaxed and run in the same way as the search's. It ends 0.52 J/m² lower, so the work of separation, the film's bare levels and the dipole are that film's. Band edges are those of the unstrained bulk crystals in HSE06, plus any spin–orbit shift, lined up by the atoms' potentials in each slab's middle, and followed to the interface along any field there. The spin–orbit shifts of SrTiO₃ are from r²SCAN in VASP.", "check_against_measurements": {"summary": "The barriers were compared with published measurements on 249 pairs, whatever face was measured and with a pair's two barriers related by its measured gap, and were 0.45 eV off for electrons and 0.53 for holes (root mean square), with the largest misses on wide gaps. Their differences between two substrates under one metal beat predicting none, though for electrons only narrowly without the gaps of over 5 eV, but those between two metals on one substrate didn't: they were 0.44 eV off against 0.38, though 70% of those measured at 0.2 eV or more had the right sign. The works were compared with those of 62 pairs, mostly from liquid drops on ceramics or glass and then raised by 28% (the median by which the solid metals' calculated surface energies exceed their liquids' measured surface tensions), and were 0.76 J/m² too high on average, most of all on nitrides, SiC and diamond, and their differences were worse than predicting none (1.04 against 0.54 J/m²). The dipole is unchecked. Where two metals' barriers were calculated to differ by 0.65 eV or more, the measured difference was typically a third of that, so a ranking of metals is the calculation's, and may not hold in real contacts. The 25 electron barriers that were calculated at 0.6 eV or less, with 1.5 eV or more for holes, were 0.5 eV too low on average. About a fifth of the library was added after this comparison: most of its magnets, ordered alloys and semimetals, every crystal of over 24 atoms, and those with Pr, Nd or a noble gas. Eleven electron barriers with those metals, seven of them Cr's, were then 0.77 eV off, or 0.43 without Cr on BN, which was 2.2 eV too low. Three more were stopped unfinished.", "properties": {"electron barrier": {"bar": "missed, with an error in a change of substrate of 0.63 eV, against a bar of 0.40 and 1.31 for predicting no change", "least_change_taken_as_resolved": "0.65 eV"}, "hole barrier": {"bar": "missed, with an error in a change of substrate of 0.80 eV, against a bar of 0.40 and 1.71 for predicting no change", "least_change_taken_as_resolved": "0.8 eV"}}, "failed": {"a barrier's change between two metals on one substrate": "an error of 0.44 eV, against a bar of 0.40 and 0.38 for predicting no change", "work of separation": "an error in a change of 1.04 J/m², against a bar of 0.45 and 0.54 for predicting no change"}}, "known_limit": "Against measurements of liquid metals on crystals with a gap, this method's works of separation did worse than predicting no change. They are those of ideal, clean faces, and can be many times the measured ones, above all on diamond, SiC and nitrides.", "warnings": ["Nothing tests how far the two crystals would react in time, or whether this interface could be grown. Other faces, endings or oxygen contents can give very different values."], "caution": "Some of these results are doubtful; see the notes after them.", "substrate": {"formula": "SrTiO3", "space_group": "Pm-3m", "lattice_lengths_A": [3.902, 3.902, 3.902], "face": "(100)", "cells_in_the_ending": 1, "outer_planes_before_relaxing": "TiO₂, SrO at 2.0 Å", "on_the_relaxed_bare_face": "each element's outermost atom lies at a depth of 0.0 Å for O, 0.1 Å for Ti and 1.8 Å for Sr", "hse06_gap_eV": 3.34, "r2scan_rvv10_gap_without_spin_orbit_coupling_eV": 2.27, "spin_orbit_coupling_included": true, "bare_ionisation_energy_eV": 7.17, "bare_electron_affinity_eV": 3.83}, "film": {"formula": "TaN", "space_group": "P-62m", "lattice_lengths_A": [5.193, 5.193, 2.905], "face": "(11-20)", "cells_in_the_ending": 1, "outer_planes_before_relaxing": "N₂, N at 0.5 Å, Ta₃ at 1.0 Å, N₂ at 2.6 Å", "on_the_relaxed_bare_face": "each element's outermost atom lies at a depth of 0.0 Å for N and 0.6 Å for Ta", "note": "The lattice lengths are the unstrained crystal's, and the bare levels the strained film's.", "bare_work_function_eV": 5.09}, "fit": "3 cells of TaN(11-20) on 5 of SrTiO₃(100), with [1-100] along [012], in 76.1 Å² and 215 atoms; the film is strained by +0.1% and −3.0% in the plane and +1.4% along its normal", "values": {"electron_barrier_eV": null, "hole_barrier_eV": null, "work_of_separation_J_per_m2": null, "shortest_distance_across_A": 1.91, "interface_dipole_eV": null}, "standard_errors": {"electron_barrier_eV": null, "hole_barrier_eV": null, "interface_dipole_eV": null}, "definitions": {"electron_barrier_eV": "The substrate's conduction edge less the Fermi level.", "hole_barrier_eV": "The Fermi level less the substrate's valence edge.", "work_of_separation_J_per_m2": "The energy to part the interface into two relaxed slabs, with the film still strained.", "shortest_distance_across_A": "The shortest distance between an atom of the substrate and one of the film.", "interface_dipole_eV": "How far joining raises the film's levels against the substrate's, from where a common vacuum level puts them.", "standard_errors": "Rough allowances for tied endings, a field in a slab, charge in r²SCAN's bands or a semimetal's gap on the k-mesh. They aren't statistical, and leave out the method's own error."}, "search": ["SrTiO₃ ends, before relaxing and in one cell of its face, in TiO₂, SrO at 2.0 Å", "TaN ends, before relaxing and in one cell of its face, in N₂, N at 0.5 Å, Ta₃ at 1.0 Å, N₂ at 2.6 Å"], "other_endings": null, "bonding": "shortest distance across 1.91 Å (Ta–O, the film's atom first); contacts within 1.17 times their covalent radii and 0.7 Å of both atoms' shortest: Ta–O 2.6 per nm² at 1.91–1.92 Å, N–Ti 3.9 per nm² at 2.27–2.47 Å", "structure": {"cell_A": [[3.902, 7.804, 0.0], [-7.804, 3.902, 0.0], [0.0, 0.0, 44.8]], "symbols": "Sr O Ti O O Sr O Ti O O Sr O Ti O O Sr O Ti O O Sr O Ti O O Sr O Ti O O Sr O Ti O O Sr O Ti O O Sr O Ti O O Sr O Ti O O Sr O Ti O O Sr O Ti O O Sr O Ti O O Sr O Ti O O Sr O Ti O O Sr O Ti O O Sr O Ti O O Sr O Ti O O Sr O Ti O O Sr O Ti O O Sr O Ti O O Sr O Ti O O Sr O Ti O O Sr O Ti O O Sr O Ti O O Ta Ta Ta N N N Ta Ta Ta N N N Ta Ta Ta N N N Ta Ta Ta N N N Ta Ta Ta N N N Ta Ta Ta N N N Ta Ta Ta N N N Ta Ta Ta N N N Ta Ta Ta N N N Ta Ta Ta N N N Ta Ta Ta N N N Ta Ta Ta N N N Ta Ta Ta N N N Ta Ta Ta N N N Ta Ta Ta N N N", "substrate_atoms": 125, "positions_from_the_learned_potential_A": [[-3.9, 3.9, 6.77], [-1.95, 5.85, 6.56], [-1.95, 5.85, 8.46], [-3.9, 5.85, 8.5], [-1.95, 3.9, 8.5], [-3.9, 3.9, 10.51], [-1.95, 5.85, 10.47], [-1.95, 5.85, 12.41], [-3.9, 5.85, 12.41], [-1.95, 3.9, 12.41], [-3.9, 3.9, 14.36], [-1.95, 5.85, 14.36], [-1.95, 5.85, 16.31], [-3.9, 5.85, 16.31], [-1.95, 3.9, 16.31], [-3.9, 3.9, 18.26], [-1.95, 5.85, 18.26], [-1.94, 5.84, 20.19], [-3.89, 5.86, 20.26], [-1.95, 3.9, 20.24], [-3.93, 3.86, 22.11], [-1.8, 5.93, 22.19], [-2.16, 5.67, 24.05], [-3.91, 5.85, 23.88], [-1.99, 3.88, 23.83], [-3.9, 7.81, 6.77], [-1.95, 9.75, 6.56], [-1.95, 9.76, 8.46], [-3.9, 9.75, 8.5], [-1.95, 7.8, 8.5], [-3.9, 7.8, 10.51], [-1.95, 9.75, 10.47], [-1.95, 9.76, 12.41], [-3.9, 9.76, 12.41], [-1.95, 7.8, 12.41], [-3.9, 7.8, 14.36], [-1.95, 9.76, 14.36], [-1.95, 9.76, 16.31], [-3.9, 9.76, 16.31], [-1.95, 7.8, 16.31], [-3.9, 7.8, 18.26], [-1.95, 9.76, 18.26], [-1.97, 9.74, 20.18], [-3.91, 9.77, 20.2], [-1.95, 7.81, 20.19], [-3.86, 7.76, 22.15], [-2.09, 9.74, 22.18], [-1.75, 9.68, 24.05], [-3.9, 9.99, 24.41], [-1.94, 7.88, 24.12], [-7.8, 3.9, 6.77], [-5.86, 5.85, 6.56], [-5.85, 5.85, 8.46], [-0.0, 1.95, 8.5], [-5.85, 3.9, 8.5], [-7.8, 3.9, 10.51], [-5.85, 5.85, 10.47], [-5.85, 5.85, 12.41], [0.0, 1.95, 12.41], [-5.85, 3.9, 12.41], [0.0, 0.0, 14.36], [-5.85, 5.85, 14.36], [-5.85, 5.85, 16.31], [0.0, 1.95, 16.31], [-5.85, 3.9, 16.31], [0.0, 0.0, 18.26], [-5.85, 5.85, 18.26], [-5.86, 5.86, 20.17], [0.0, 1.96, 20.17], [-5.85, 3.91, 20.23], [-3.88, 11.69, 22.13], [-5.93, 5.98, 22.13], [-5.91, 5.79, 23.98], [-0.01, 2.01, 24.05], [-5.85, 4.01, 23.87], [0.0, 3.9, 6.77], [1.95, 5.85, 6.56], [1.95, 5.85, 8.46], [-0.0, 5.85, 8.5], [-5.85, 7.8, 8.5], [0.0, 3.9, 10.51], [1.95, 5.85, 10.47], [1.95, 5.85, 12.41], [0.0, 5.85, 12.41], [1.95, 3.9, 12.41], [0.0, 3.9, 14.36], [1.95, 5.85, 14.36], [1.95, 5.85, 16.31], [0.0, 5.85, 16.31], [1.95, 3.9, 16.31], [0.0, 3.9, 18.26], [1.95, 5.85, 18.26], [1.95, 5.84, 20.13], [0.02, 5.85, 20.2], [-5.84, 7.82, 20.18], [-0.04, 3.86, 22.14], [1.95, 5.88, 22.21], [1.97, 5.77, 24.03], [0.01, 5.72, 24.43], [-5.71, 7.89, 24.05], [0.0, 7.81, 6.77], [-1.95, 1.95, 6.56], [-1.95, 1.95, 8.46], [-0.0, 9.75, 8.5], [1.95, 7.8, 8.5], [0.0, 7.8, 10.51], [-1.95, 1.95, 10.47], [-1.95, 1.95, 12.41], [-3.9, 1.95, 12.41], [1.95, 7.8, 12.41], [0.0, 7.8, 14.36], [-1.95, 1.95, 14.36], [-1.95, 1.95, 16.31], [-3.9, 1.95, 16.31], [1.95, 7.8, 16.31], [0.0, 7.8, 18.26], [-1.95, 1.95, 18.26], [-1.95, 1.92, 20.17], [-0.01, 9.75, 20.26], [1.95, 7.8, 20.18], [-0.01, 7.79, 22.15], [-1.87, 1.86, 22.13], [-1.9, 1.83, 24.0], [-3.89, 2.0, 23.86], [1.85, 7.82, 24.03], [0.03, 2.03, 38.24], [-3.85, 10.53, 37.93], [-5.19, 7.84, 37.92], [1.98, 5.93, 37.92], [-0.66, 0.64, 36.99], [0.73, 3.42, 36.99], [1.98, 5.93, 35.59], [-5.82, 6.58, 35.39], [-7.12, 3.98, 35.39], [0.03, 2.03, 34.82], [1.24, 4.46, 34.43], [2.72, 7.4, 34.43], [0.03, 2.03, 32.82], [-3.87, 10.49, 32.8], [-5.18, 7.87, 32.8], [1.98, 5.93, 32.24], [-0.73, 0.49, 31.75], [0.79, 3.56, 31.75], [1.98, 5.92, 30.21], [-5.83, 6.59, 30.17], [-7.15, 3.92, 30.13], [0.02, 2.02, 29.57], [1.26, 4.42, 29.16], [2.69, 7.43, 29.16], [0.02, 2.01, 27.54], [-3.83, 10.33, 26.28], [-5.3, 7.85, 27.49], [1.97, 5.91, 26.59], [-0.64, 0.47, 26.57], [0.67, 3.56, 26.59], [-5.17, 4.63, 38.24], [-1.24, 9.23, 37.93], [-2.59, 6.54, 37.92], [-3.22, 8.54, 37.92], [-5.86, 3.25, 36.99], [-4.47, 6.02, 36.99], [-3.22, 8.53, 35.59], [-3.22, 5.28, 35.39], [-4.52, 2.68, 35.39], [-5.17, 4.63, 34.82], [-3.96, 7.06, 34.43], [-2.49, 10.0, 34.43], [-5.18, 4.63, 32.82], [-1.27, 9.19, 32.8], [-2.58, 6.57, 32.8], [-3.22, 8.53, 32.24], [-5.94, 3.1, 31.75], [-4.42, 6.16, 31.75], [-3.19, 8.56, 30.18], [-3.24, 5.29, 30.16], [-4.51, 2.66, 30.16], [-5.19, 4.62, 29.55], [-4.02, 7.05, 29.14], [-2.4, 10.05, 29.14], [-5.21, 4.53, 27.5], [-1.23, 9.19, 27.54], [-2.65, 6.55, 27.54], [-3.28, 8.51, 26.97], [-5.77, 2.94, 26.34], [-4.59, 6.13, 26.65], [-2.57, 3.33, 38.24], [1.36, 7.93, 37.93], [0.01, 5.24, 37.92], [-0.62, 7.24, 37.92], [-3.26, 1.95, 36.99], [-1.87, 4.72, 36.99], [-0.62, 7.23, 35.59], [-0.62, 3.98, 35.39], [-1.92, 1.38, 35.39], [-2.57, 3.33, 34.82], [-1.36, 5.76, 34.43], [0.12, 8.7, 34.43], [-2.57, 3.33, 32.82], [1.33, 7.88, 32.8], [0.02, 5.27, 32.8], [-0.62, 7.23, 32.24], [-3.33, 1.79, 31.75], [-1.81, 4.86, 31.75], [-0.66, 7.19, 30.19], [-0.61, 4.03, 30.13], [-1.93, 1.36, 30.17], [-2.56, 3.32, 29.55], [-1.45, 5.7, 29.13], [0.16, 8.69, 29.13], [-2.56, 3.39, 27.49], [1.44, 7.89, 27.49], [-0.05, 5.43, 26.31], [-0.6, 7.24, 26.97], [-3.19, 1.79, 26.64], [-2.02, 4.98, 26.33]], "relaxed_positions_A": [[-3.9, 3.9, 6.77], [-1.95, 5.85, 6.56], [-1.95, 5.85, 8.46], [-3.9, 5.85, 8.5], [-1.95, 3.9, 8.5], [-3.9, 3.9, 10.51], [-1.95, 5.85, 10.47], [-1.95, 5.85, 12.41], [-3.9, 5.85, 12.41], [-1.95, 3.9, 12.41], [-3.9, 3.9, 14.36], [-1.95, 5.85, 14.36], [-1.95, 5.85, 16.31], [-3.9, 5.85, 16.31], [-1.95, 3.9, 16.31], [-3.9, 3.9, 18.26], [-1.95, 5.85, 18.26], [-1.94, 5.84, 20.22], [-3.89, 5.86, 20.26], [-1.95, 3.91, 20.24], [-3.92, 3.87, 22.12], [-1.78, 5.93, 22.19], [-2.16, 5.64, 24.09], [-3.9, 5.84, 23.82], [-2.0, 3.86, 23.81], [-3.9, 7.81, 6.77], [-1.95, 9.75, 6.56], [-1.95, 9.76, 8.46], [-3.9, 9.75, 8.5], [-1.95, 7.8, 8.5], [-3.9, 7.8, 10.51], [-1.95, 9.75, 10.47], [-1.95, 9.76, 12.41], [-3.9, 9.76, 12.41], [-1.95, 7.8, 12.41], [-3.9, 7.8, 14.36], [-1.95, 9.76, 14.36], [-1.95, 9.76, 16.31], [-3.9, 9.76, 16.31], [-1.95, 7.8, 16.31], [-3.9, 7.8, 18.26], [-1.95, 9.76, 18.26], [-1.97, 9.73, 20.2], [-3.92, 9.77, 20.18], [-1.95, 7.81, 20.19], [-3.85, 7.76, 22.18], [-2.12, 9.74, 22.18], [-1.76, 9.7, 24.06], [-3.89, 10.06, 24.44], [-1.95, 7.9, 24.14], [-7.8, 3.9, 6.77], [-5.86, 5.85, 6.56], [-5.85, 5.85, 8.46], [-0.0, 1.95, 8.5], [-5.85, 3.9, 8.5], [-7.8, 3.9, 10.51], [-5.85, 5.85, 10.47], [-5.85, 5.85, 12.41], [0.0, 1.95, 12.41], [-5.85, 3.9, 12.41], [0.0, 0.0, 14.36], [-5.85, 5.85, 14.36], [-5.85, 5.85, 16.31], [0.0, 1.95, 16.31], [-5.85, 3.9, 16.31], [0.0, 0.0, 18.26], [-5.85, 5.85, 18.26], [-5.86, 5.85, 20.19], [0.0, 1.96, 20.16], [-5.85, 3.92, 20.23], [-3.9, 11.69, 22.17], [-5.93, 6.01, 22.12], [-5.9, 5.81, 23.98], [-0.01, 2.0, 24.01], [-5.84, 4.03, 23.84], [0.0, 3.9, 6.77], [1.95, 5.85, 6.56], [1.95, 5.85, 8.46], [-0.0, 5.85, 8.5], [-5.85, 7.8, 8.5], [0.0, 3.9, 10.51], [1.95, 5.85, 10.47], [1.95, 5.85, 12.41], [0.0, 5.85, 12.41], [1.95, 3.9, 12.41], [0.0, 3.9, 14.36], [1.95, 5.85, 14.36], [1.95, 5.85, 16.31], [0.0, 5.85, 16.31], [1.95, 3.9, 16.31], [0.0, 3.9, 18.26], [1.95, 5.85, 18.26], [1.95, 5.83, 20.17], [0.02, 5.85, 20.18], [-5.84, 7.82, 20.16], [-0.04, 3.87, 22.17], [1.95, 5.88, 22.23], [1.97, 5.77, 24.11], [0.01, 5.65, 24.47], [-5.65, 7.89, 24.06], [0.0, 7.81, 6.77], [-1.95, 1.95, 6.56], [-1.95, 1.95, 8.46], [-0.0, 9.75, 8.5], [1.95, 7.8, 8.5], [0.0, 7.8, 10.51], [-1.95, 1.95, 10.47], [-1.95, 1.95, 12.41], [-3.9, 1.95, 12.41], [1.95, 7.8, 12.41], [0.0, 7.8, 14.36], [-1.95, 1.95, 14.36], [-1.95, 1.95, 16.31], [-3.9, 1.95, 16.31], [1.95, 7.8, 16.31], [0.0, 7.8, 18.26], [-1.95, 1.95, 18.26], [-1.95, 1.91, 20.2], [-0.02, 9.76, 20.26], [1.94, 7.8, 20.17], [-0.01, 7.77, 22.18], [-1.87, 1.84, 22.13], [-1.93, 1.82, 24.03], [-3.9, 2.0, 23.81], [1.8, 7.81, 24.03], [0.03, 2.02, 38.16], [-3.85, 10.52, 37.85], [-5.2, 7.83, 37.84], [1.98, 5.92, 37.84], [-0.67, 0.63, 36.91], [0.72, 3.41, 36.9], [1.97, 5.92, 35.51], [-5.83, 6.57, 35.31], [-7.13, 3.96, 35.3], [0.02, 2.02, 34.74], [1.24, 4.45, 34.34], [2.71, 7.39, 34.35], [0.02, 2.01, 32.74], [-3.88, 10.47, 32.72], [-5.19, 7.86, 32.72], [1.97, 5.92, 32.15], [-0.74, 0.48, 31.66], [0.78, 3.55, 31.66], [1.97, 5.92, 30.12], [-5.83, 6.59, 30.09], [-7.16, 3.91, 30.04], [0.02, 2.01, 29.54], [1.24, 4.41, 29.06], [2.7, 7.43, 29.06], [0.01, 2.02, 27.5], [-3.8, 10.42, 26.32], [-5.26, 7.84, 27.4], [1.97, 5.91, 26.48], [-0.72, 0.54, 26.47], [0.75, 3.49, 26.48], [-5.18, 4.62, 38.16], [-1.25, 9.22, 37.85], [-2.6, 6.53, 37.84], [-3.23, 8.52, 37.84], [-5.87, 3.23, 36.91], [-4.48, 6.01, 36.9], [-3.23, 8.52, 35.51], [-3.23, 5.27, 35.31], [-4.53, 2.66, 35.3], [-5.18, 4.62, 34.74], [-3.97, 7.05, 34.34], [-2.49, 9.99, 34.35], [-5.18, 4.62, 32.74], [-1.28, 9.17, 32.72], [-2.59, 6.56, 32.72], [-3.23, 8.52, 32.15], [-5.94, 3.08, 31.66], [-4.42, 6.15, 31.66], [-3.19, 8.54, 30.11], [-3.25, 5.28, 30.09], [-4.52, 2.65, 30.09], [-5.2, 4.61, 29.51], [-4.02, 7.02, 29.07], [-2.39, 10.04, 29.07], [-5.21, 4.54, 27.46], [-1.22, 9.17, 27.48], [-2.65, 6.57, 27.47], [-3.27, 8.53, 26.95], [-5.72, 2.97, 26.28], [-4.56, 6.13, 26.56], [-2.57, 3.32, 38.16], [1.35, 7.92, 37.85], [0.0, 5.23, 37.84], [-0.63, 7.22, 37.84], [-3.27, 1.93, 36.91], [-1.88, 4.71, 36.9], [-0.63, 7.22, 35.51], [-0.63, 3.97, 35.31], [-1.93, 1.36, 35.3], [-2.58, 3.32, 34.74], [-1.36, 5.75, 34.34], [0.11, 8.69, 34.35], [-2.58, 3.31, 32.74], [1.32, 7.87, 32.72], [0.01, 5.26, 32.72], [-0.63, 7.22, 32.15], [-3.34, 1.78, 31.66], [-1.82, 4.85, 31.66], [-0.67, 7.19, 30.11], [-0.61, 4.02, 30.03], [-1.94, 1.34, 30.09], [-2.57, 3.32, 29.51], [-1.48, 5.69, 29.06], [0.16, 8.71, 29.07], [-2.56, 3.38, 27.46], [1.39, 7.88, 27.41], [-0.07, 5.32, 26.37], [-0.61, 7.22, 26.94], [-3.2, 1.8, 26.55], [-2.06, 4.96, 26.25]], "largest_force_eV_per_A": 0.073}, "notes_on_the_results": {"warnings": ["The Fermi level has reached r²SCAN's own conduction band, whose carriers hold it back, so the barriers are less sure. The edges are read just behind the relaxed atoms.", "Alone, the slab of TaN has rearranged, moving an atom of Ta by 1.5 Å. Its bare levels are that slab's, and the work is measured against it.", "The joined cell is the search's own, and wasn't started again from the lower bare film, so it may not be the lowest. A lower one would have a higher work, and could have another line-up and dipole.", "The comparison with measurements had each search's own bare slabs and joined cell, so it doesn't test a work that is found this way."], "why_null": "Values of work_of_separation_J_per_m2, electron_barrier_eV, hole_barrier_eV, interface_dipole_eV and other_endings that aren't known to be sound are left out."}, "run_times": ["structure search with the learned potential PET-MAD and D3 (215 atoms): 487 s on 16 vCPUs (AMD EPYC).", "r²SCAN+rVV10 potentials and edges of a bulk crystal in our DFT code (5 atoms): 4 s on 16 vCPUs (AMD EPYC).", "HSE06 band edges of a bulk crystal in our DFT code (5 atoms): 5 s on 16 vCPUs (Intel Xeon).", "r²SCAN+rVV10 relaxation of a slab in our DFT code, 5 runs (90 to 215 atoms): 74 to 660 s each on 16 vCPUs (AMD EPYC).", "r²SCAN+rVV10 single point of a slab in our DFT code, 2 runs (215 atoms): 255 to 441 s each on 60 vCPUs (AMD EPYC, Intel Xeon).", "r²SCAN+rVV10 single point of a slab in our DFT code, 3 runs (90 to 125 atoms): 51 to 271 s each on 16 vCPUs (AMD EPYC, Intel Xeon).", "r²SCAN+rVV10 relaxation of the film that starts from the table's slab in our DFT code (90 atoms): 126 s on 16 vCPUs (Intel Xeon).", "r²SCAN+rVV10 single point of the film that starts from the table's slab in our DFT code (90 atoms): 96 s on 16 vCPUs (Intel Xeon).", "HSE06 band edges of SrTiO₃, at listed points and over the zone, in our DFT code (5 atoms): 12 s on 16 vCPUs (Intel Xeon)."]}